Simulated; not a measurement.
{"formula": "AuSbS2", "space_group": "C2/c", "property": "effective masses", "method": {"name": "r²SCAN+rVV10 without spin–orbit coupling or phonons, as the bare bands' conductivity masses, averaged over each edge's carriers at 300 K", "program": "The DFT code and BoltzTraP2 26.3.1", "known_error": "In our tests against HSE06 with spin–orbit coupling, r²SCAN's mean masses were 8% off for the electrons of 12 semiconductors and 13% off for the holes of nine, which were mostly too light."}, "notes": ["A carrier's mass is the harmonic mean over directions.", "The distance to the next band is the least at one k-point, among the states within 0.1 eV of the edge.", "Spin–orbit coupling on its heavy atoms can change the masses markedly.", "Coordinates of k are in the reciprocal axes of the conventional cell.", "The remaining notes are on the crystal's structure and ground state.", "The gap in r²SCAN+rVV10 is typically 20 to 30% too narrow, by our tests."], "caution": "The crystal's structure or ground state is in some doubt; see the notes after the results.", "structure": {"cell": {"a": 14.367, "b": 4.548, "c": 12.258, "beta": 89.97}, "sites": [["Au", "4a", 0, 0, 0], ["Au", "4e", 0, 0.3576, 0.25], ["Sb", "8f", 0.2215, 0.0035, 0.8714], ["S", "8f", 0.0882, 0.3451, 0.4076], ["S", "8f", 0.1641, 0.1248, 0.689]], "relaxed_in": "r²SCAN+rVV10", "starting_structure": "a guess, made by putting other elements into another crystal's structure, and relaxing or resizing it with learned potentials"}, "values": {"electron_mass_mₑ": 0.46, "electron_masses_by_direction_mₑ": {"at 20° from c": 0.2, "along b": 1.3, "at 20° from the normal to the bc plane": 1.3}, "electron_density_of_states_mass_mₑ": 0.68, "effective_density_of_conduction_states_at_300_K_per_cm3": 1.4e+19, "conduction_bottom_at": "zone-boundary point k = (1, 0, 0)", "distance_to_the_next_conduction_band_eV": 0.62, "hole_mass_mₑ": 1.0, "hole_masses_by_direction_mₑ": {"at 15° from [10−1]": 0.72, "along b": 0.9, "at 24° from [101]": 2.1}, "hole_density_of_states_mass_mₑ": 1.4, "effective_density_of_valence_states_at_300_K_per_cm3": 4.1e+19, "valence_top_at": "zone-boundary point k = (1, 0, 0)", "distance_to_the_next_valence_band_eV": 0.09}, "ground_state": {"method": "r²SCAN+rVV10", "program": "dft", "energy_above_hull_meV_per_atom": 45, "magnetic_order": "none"}, "notes_on_the_results": {"notes": ["The remaining notes are on the crystal's structure and ground state.", "Learned potentials relaxed some other structures of this formula and put them higher, and DFT didn't calculate them, so one may still be lower."]}, "run_times": {"this_property": ["r²SCAN+rVV10 single point with band energies, 6 runs (16 atoms, 24 k-points): from 12 s (bands at 260 k-points) to 39 s (bands at 320 k-points) on 16 vCPUs, summing to 2.2 min.", "BoltzTraP2, band interpolation and Boltzmann transport (16 atoms, 4 bands, 815 irreducible k-points): 30 s on 4 vCPUs (AMD EPYC).", "Together these used 38 vCPU-minutes."]}}